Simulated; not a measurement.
{"material": "Cm InGa₃N₄(010) [wurtzite (11-20)] on P-3m1 MgBe₂N₂(0001)", "family": "junctions of semiconductors and insulators", "design": {"substrate": "MgBe2N2", "film": "InGa3N4", "fit": 1}, "method": "One abrupt interface between two stoichiometric slabs in vacuum, at 0 K, with the film strained to the substrate. Indices are on the axes of each space group's standard setting. Each crystal was relaxed beforehand in r²SCAN+rVV10 in VASP. The learned potential PET-MAD ranked its faces and endings, and with D3 chose the arrangement, and but for magnetic metals and some other magnets set the film's thinning and inner displacements and each slab's far face, which DFT holds as they are. r²SCAN+rVV10 in our DFT code (PAW, 480 eV, dipole correction) relaxed up to 6 Å on each side of the interface, and the same atoms of each slab alone, for up to three pairs of endings. The values are those of the pair with the highest work of separation less the cost of its two cuts, which is the potential's less what the bare slabs gain in DFT. Band edges are those of the unstrained bulk crystals in HSE06, plus any spin–orbit shift from r²SCAN in VASP, lined up by the atoms' potentials in each slab's middle, and followed to the interface along any field there.", "check_against_measurements": {"summary": "The valence offsets were compared with published measurements on 103 pairs, whatever face was measured, and the conduction offsets on 40, many of them derived from measured gaps. They were 0.91 and 0.93 eV off (root mean square). Half of the valence offsets were within 0.38 eV, but 19 missed by over 1 eV, and the worst by 3.9 eV. Sorted afterwards, those with a face that is said to be made neutral by a partly filled plane, or with a warning of a field, did no better than predicting no change, and those with a gap of over 6 eV were about 1.2 eV off. The work and the dipole are unchecked. About a fifth of the library was added after this comparison: most of its magnets, ordered alloys and semimetals, every crystal of over 24 atoms, and those with Pr, Nd or a noble gas.", "properties": {"valence offset": {"bar": "missed, with a mean error in a change of 0.92 eV, against a bar of 0.35 and 1.76 for predicting no change", "least_change_taken_as_resolved": "0.95 eV"}, "conduction offset": {"bar": "missed, with a mean error in a change of 0.70 eV, against a bar of 0.35 and 1.42 for predicting no change", "least_change_taken_as_resolved": "0.95 eV"}}}, "known_limit": "Our DFT code often warns that a k-mesh, which is shifted off Γ, lacks the crystal's symmetry. For 107 bulk crystals with that warning, the HSE06 gaps were within 0.1 eV of VASP's. Its effect on the slabs is untested.", "warnings": ["InGa₃N₄ is a small ordered cell, which stands for a crystal whose mixed atoms are usually disordered. Its gap and band edges may differ from a random one's by a few tenths of an eV.", "Nothing tests how far the two crystals would react in time, or whether this interface could be grown. Other faces, endings or oxygen contents can give very different values."], "substrate": {"formula": "MgBe2N2", "space_group": "P-3m1", "lattice_lengths_A": [2.937, 2.937, 5.053], "face": "(0001)", "cells_in_the_ending": 1, "outer_planes_before_relaxing": "Be, N at 0.5 Å, Mg at 1.9 Å", "on_the_relaxed_bare_face": "each element's outermost atom lies at a depth of 0.0 Å for Be, 0.3 Å for N and 1.8 Å for Mg", "hse06_gap_eV": 5.43, "r2scan_rvv10_gap_without_spin_orbit_coupling_eV": 4.77, "spin_orbit_coupling_included": false, "bare_ionisation_energy_eV": 5.27, "bare_electron_affinity_eV": -0.16}, "film": {"formula": "InGa3N4", "space_group": "Cm", "lattice_lengths_A": [12.058, 3.263, 5.677], "face": "(010)", "cells_in_the_ending": 1, "outer_planes_before_relaxing": "InGa₃N₄, InGa₃N₄ at 1.6 Å", "on_the_relaxed_bare_face": "each element's outermost atom lies at a depth of 0.0 Å for N, 0.1 Å for In and 0.4 Å for Ga", "note": "The lattice lengths are the unstrained crystal's, and the bare levels the strained film's.", "hse06_gap_eV": 2.19, "r2scan_rvv10_gap_without_spin_orbit_coupling_eV": 1.36, "spin_orbit_coupling_included": true, "bare_ionisation_energy_eV": 6.14, "bare_electron_affinity_eV": 3.95}, "fit": "1 cell of InGa₃N₄(010) on 8 of MgBe₂N₂(0001), with [001] along [11-20], in 59.8 Å² and 272 atoms; the film is strained by +3.5% and −4.6% in the plane and +0.4% along its normal", "values": {"valence_offset_eV": 0.01, "conduction_offset_eV": -3.23, "work_of_separation_J_per_m2": 1.67, "shortest_distance_across_A": 1.65, "interface_dipole_eV": 0.88, "alignment": "between types I and II, as the two valence edges are nearly level"}, "standard_errors": {}, "definitions": {"valence_offset_eV": "The film's valence edge less the substrate's.", "conduction_offset_eV": "The film's conduction edge less the substrate's.", "work_of_separation_J_per_m2": "The energy to part the interface into two relaxed slabs, with the film still strained.", "shortest_distance_across_A": "The shortest distance between an atom of the substrate and one of the film.", "interface_dipole_eV": "How far joining raises the film's levels against the substrate's, from where a common vacuum level puts them."}, "search": ["the learned potential PET-MAD, with D3's dispersion, relaxed 32 placings, and has a work of separation of 1.79 J/m² for this one", "MgBe₂N₂ ends, before relaxing and in one cell of its face, in Be, N at 0.5 Å, Mg at 1.9 Å", "InGa₃N₄ ends, before relaxing and in one cell of its face, in InGa₃N₄, InGa₃N₄ at 1.6 Å", "InGa₃N₄'s indices are on its ordered cell's axes, and its (010) is the (11-20) face of its parent wurtzite"], "other_endings": [], "bonding": "shortest distance across 1.65 Å (N–Be, the film's atom first); contacts within 1.17 times their covalent radii and 0.7 Å of both atoms' shortest: N–Be 6.7 per nm² at 1.65–1.74 Å, Ga–N 3.3 per nm² at 2.17–2.23 Å, In–N 1.7 per nm² at 2.21 Å, In–Be 1.7 per nm² at 2.52 Å", "structure": {"cell_A": [[5.874, 0.0, 0.0], [0.0, 10.175, 0.0], [0.0, 0.0, 56.0]], "symbols": "Be N Mg N Be Be N Mg N Be Be N Mg N Be Be N Mg N Be Be N Mg N Be Be N Mg N Be Be N Mg N Be Be N Mg N Be Be N Mg N Be Be N Mg N Be Be N Mg N Be Be N Mg N Be Be N Mg N Be Be N Mg N Be Be N Mg N Be Be N Mg N Be Be N Mg N Be Be N Mg N Be Be N Mg N Be Be N Mg N Be Be N Mg N Be Be N Mg N Be Be N Mg N Be Be N Mg N Be Be N Mg N Be Be N Mg N Be Be N Mg N Be Be N Mg N Be Be N Mg N Be Be N Mg N Be Be N Mg N Be Be N Mg N Be In Ga Ga Ga N N N N In Ga Ga Ga N N N N In Ga Ga Ga N N N N In Ga Ga Ga N N N N In Ga Ga Ga N N N N In Ga Ga Ga N N N N In Ga Ga Ga N N N N In Ga Ga Ga N N N N In Ga Ga Ga N N N N In Ga Ga Ga N N N N In Ga Ga Ga N N N N In Ga Ga Ga N N N N In Ga Ga Ga N N N N In Ga Ga Ga N N N N", "substrate_atoms": 160, "positions_from_the_learned_potential_A": [[1.47, 0.85, 6.98], [0.0, 1.7, 7.33], [0.01, 0.0, 8.78], [1.47, 0.85, 10.18], [0.0, 1.7, 10.65], [1.47, 0.85, 11.94], [-0.0, 1.7, 12.42], [0.0, 0.0, 13.82], [1.47, 0.85, 15.22], [-0.0, 1.7, 15.7], [1.47, 0.85, 17.0], [-0.0, 1.7, 17.48], [0.0, 0.0, 18.87], [1.47, 0.85, 20.27], [-0.0, 1.7, 20.75], [1.47, 0.86, 22.04], [0.0, 1.69, 22.49], [0.02, 10.16, 23.86], [1.42, 0.9, 25.42], [5.82, 1.71, 25.59], [4.41, 0.85, 6.98], [2.94, 1.7, 7.33], [2.94, 0.0, 8.78], [4.41, 0.85, 10.18], [2.94, 1.7, 10.65], [4.41, 0.85, 11.94], [2.94, 1.7, 12.42], [2.94, -0.0, 13.82], [4.41, 0.85, 15.22], [2.94, 1.7, 15.7], [4.41, 0.85, 17.0], [2.94, 1.7, 17.48], [2.94, -0.0, 18.87], [4.41, 0.85, 20.27], [2.94, 1.7, 20.75], [4.4, 0.84, 22.04], [2.93, 1.7, 22.52], [2.92, 0.02, 23.96], [4.46, 0.81, 25.22], [3.1, 1.52, 25.96], [2.94, 3.39, 6.98], [1.47, 4.24, 7.33], [1.47, 2.55, 8.78], [2.94, 3.39, 10.18], [1.47, 4.24, 10.65], [2.94, 3.39, 11.94], [1.47, 4.24, 12.42], [1.47, 2.54, 13.82], [2.94, 3.39, 15.22], [1.47, 4.24, 15.7], [2.94, 3.39, 17.0], [1.47, 4.24, 17.48], [1.47, 2.54, 18.87], [2.94, 3.39, 20.27], [1.47, 4.24, 20.75], [2.94, 3.4, 22.04], [1.48, 4.25, 22.52], [1.52, 2.57, 23.99], [3.02, 3.43, 25.35], [1.17, 4.22, 25.97], [1.47, 5.94, 6.98], [0.0, 6.78, 7.33], [0.01, 5.09, 8.78], [1.47, 5.94, 10.18], [0.0, 6.78, 10.65], [1.47, 5.94, 11.94], [-0.0, 6.78, 12.42], [-0.0, 5.09, 13.82], [1.47, 5.94, 15.22], [-0.0, 6.78, 15.7], [1.47, 5.94, 17.0], [-0.0, 6.78, 17.48], [-0.0, 5.09, 18.87], [1.47, 5.94, 20.27], [-0.0, 6.78, 20.75], [1.47, 5.95, 22.04], [0.0, 6.78, 22.5], [0.02, 5.08, 23.85], [1.39, 5.97, 25.49], [5.81, 6.81, 25.61], [0.0, 3.39, 6.98], [4.41, 4.24, 7.33], [4.41, 2.55, 8.78], [0.0, 3.39, 10.18], [4.41, 4.24, 10.65], [5.87, 3.39, 11.94], [4.41, 4.24, 12.42], [4.41, 2.54, 13.82], [5.87, 3.39, 15.22], [4.41, 4.24, 15.7], [5.87, 3.39, 17.0], [4.41, 4.24, 17.48], [4.41, 2.54, 18.87], [5.87, 3.39, 20.27], [4.41, 4.24, 20.75], [0.01, 3.38, 22.04], [4.4, 4.24, 22.49], [4.39, 2.51, 23.87], [5.83, 3.36, 25.19], [4.48, 4.26, 25.52], [4.41, 5.94, 6.98], [2.94, 6.78, 7.33], [2.94, 5.09, 8.78], [4.41, 5.94, 10.18], [2.94, 6.78, 10.65], [4.41, 5.94, 11.94], [2.94, 6.78, 12.42], [2.94, 5.09, 13.82], [4.41, 5.94, 15.22], [2.94, 6.78, 15.7], [4.41, 5.94, 17.0], [2.94, 6.78, 17.48], [2.94, 5.09, 18.87], [4.41, 5.94, 20.27], [2.94, 6.78, 20.75], [4.4, 5.92, 22.04], [2.93, 6.79, 22.53], [2.9, 5.11, 23.98], [4.44, 5.91, 25.23], [3.1, 6.7, 25.99], [2.94, 8.48, 6.98], [1.47, 9.33, 7.33], [1.47, 7.63, 8.78], [2.94, 8.48, 10.18], [1.47, 9.33, 10.65], [2.94, 8.48, 11.94], [1.47, 9.33, 12.42], [1.47, 7.63, 13.82], [2.94, 8.48, 15.22], [1.47, 9.33, 15.7], [2.94, 8.48, 17.0], [1.47, 9.33, 17.48], [1.47, 7.63, 18.87], [2.94, 8.48, 20.27], [1.47, 9.33, 20.75], [2.93, 8.49, 22.04], [1.48, 9.33, 22.53], [1.5, 7.65, 23.99], [3.02, 8.51, 25.47], [1.29, 9.3, 25.92], [0.0, 8.48, 6.98], [4.41, 9.33, 7.33], [4.41, 7.63, 8.78], [0.0, 8.48, 10.18], [4.41, 9.33, 10.65], [-0.0, 8.48, 11.94], [4.41, 9.33, 12.42], [4.41, 7.63, 13.82], [-0.0, 8.48, 15.22], [4.41, 9.33, 15.7], [-0.0, 8.48, 17.0], [4.41, 9.33, 17.48], [4.41, 7.63, 18.87], [-0.0, 8.48, 20.27], [4.41, 9.33, 20.75], [0.0, 8.46, 22.05], [4.4, 9.32, 22.49], [4.39, 7.61, 23.88], [5.84, 8.45, 25.21], [4.49, 9.34, 25.6], [0.14, 8.62, 48.86], [4.38, 6.0, 48.54], [5.83, 3.47, 48.57], [4.31, 0.88, 48.47], [0.26, 6.58, 48.77], [4.2, 4.23, 49.02], [0.14, 1.63, 48.66], [4.04, 9.28, 48.85], [3.1, 3.61, 47.33], [1.23, 1.03, 47.18], [3.16, 8.63, 47.25], [1.21, 6.08, 47.19], [3.13, 1.51, 47.11], [1.36, 9.3, 47.29], [3.15, 6.66, 47.18], [1.07, 4.15, 47.17], [0.23, 8.69, 45.59], [4.17, 6.12, 45.52], [0.17, 3.53, 45.53], [4.13, 0.96, 45.5], [0.23, 6.57, 45.53], [4.24, 4.2, 45.61], [0.19, 1.56, 45.53], [4.03, 9.2, 45.56], [3.15, 3.59, 43.92], [1.22, 1.05, 43.92], [3.12, 8.62, 43.92], [1.18, 6.04, 43.92], [3.16, 1.47, 43.92], [1.34, 9.31, 43.92], [3.12, 6.66, 43.92], [1.09, 4.11, 43.92], [0.21, 8.67, 42.28], [4.15, 6.13, 42.28], [0.19, 3.53, 42.28], [4.12, 0.96, 42.28], [0.22, 6.56, 42.28], [4.28, 4.23, 42.28], [0.19, 1.57, 42.28], [4.03, 9.2, 42.28], [3.15, 3.59, 40.65], [1.22, 1.05, 40.64], [3.12, 8.62, 40.65], [1.18, 6.04, 40.65], [3.16, 1.47, 40.65], [1.34, 9.31, 40.65], [3.12, 6.66, 40.65], [1.09, 4.11, 40.65], [0.21, 8.67, 39.01], [4.15, 6.13, 39.01], [0.19, 3.53, 39.01], [4.12, 0.96, 39.01], [0.22, 6.56, 39.01], [4.28, 4.23, 39.01], [0.19, 1.57, 39.01], [4.03, 9.2, 39.01], [3.15, 3.59, 37.37], [1.22, 1.05, 37.37], [3.12, 8.62, 37.37], [1.18, 6.04, 37.37], [3.16, 1.47, 37.37], [1.34, 9.31, 37.37], [3.12, 6.66, 37.37], [1.09, 4.11, 37.37], [0.21, 8.67, 35.73], [4.15, 6.13, 35.73], [0.19, 3.53, 35.73], [4.12, 0.96, 35.73], [0.22, 6.56, 35.73], [4.28, 4.23, 35.73], [0.19, 1.57, 35.73], [4.03, 9.2, 35.73], [3.15, 3.59, 34.1], [1.22, 1.05, 34.1], [3.12, 8.62, 34.1], [1.18, 6.04, 34.1], [3.16, 1.47, 34.1], [1.34, 9.31, 34.1], [3.12, 6.66, 34.1], [1.09, 4.11, 34.1], [0.21, 8.67, 32.46], [4.15, 6.13, 32.46], [0.19, 3.53, 32.46], [4.12, 0.96, 32.46], [0.22, 6.56, 32.46], [4.28, 4.23, 32.46], [0.19, 1.57, 32.46], [4.03, 9.2, 32.46], [3.16, 3.58, 30.82], [1.22, 1.03, 30.86], [3.11, 8.62, 30.84], [1.19, 6.05, 30.86], [3.16, 1.47, 30.83], [1.32, 9.3, 30.79], [3.12, 6.65, 30.84], [1.1, 4.11, 30.83], [0.16, 8.66, 29.16], [4.16, 6.13, 29.21], [0.23, 3.54, 29.19], [4.13, 0.98, 29.19], [0.19, 6.57, 29.22], [4.32, 4.22, 29.16], [0.17, 1.57, 29.19], [4.01, 9.22, 29.18], [3.17, 3.59, 27.57], [1.34, 0.98, 27.76], [3.0, 8.58, 27.68], [1.31, 6.02, 27.76], [3.13, 1.51, 27.66], [1.28, 9.3, 27.56], [3.09, 6.69, 27.71], [1.16, 4.15, 27.65]], "relaxed_positions_A": [[1.47, 0.85, 6.98], [0.0, 1.7, 7.33], [0.01, 0.0, 8.78], [1.47, 0.85, 10.18], [0.0, 1.7, 10.65], [1.47, 0.85, 11.94], [0.0, 1.7, 12.42], [0.0, 0.0, 13.82], [1.47, 0.85, 15.22], [0.0, 1.7, 15.7], [1.47, 0.85, 17.0], [0.0, 1.7, 17.48], [0.0, 0.0, 18.87], [1.47, 0.85, 20.27], [0.0, 1.7, 20.75], [1.47, 0.87, 22.05], [0.01, 1.69, 22.51], [0.01, 10.16, 23.87], [1.42, 0.9, 25.47], [5.81, 1.71, 25.61], [4.41, 0.85, 6.98], [2.94, 1.7, 7.33], [2.94, 0.0, 8.78], [4.41, 0.85, 10.18], [2.94, 1.7, 10.65], [4.41, 0.85, 11.94], [2.94, 1.7, 12.42], [2.94, 0.0, 13.82], [4.41, 0.85, 15.22], [2.94, 1.7, 15.7], [4.41, 0.85, 17.0], [2.94, 1.7, 17.48], [2.94, 0.0, 18.87], [4.41, 0.85, 20.27], [2.94, 1.7, 20.75], [4.4, 0.84, 22.04], [2.93, 1.7, 22.54], [2.92, 0.02, 23.97], [4.46, 0.8, 25.23], [3.11, 1.53, 25.98], [2.94, 3.39, 6.98], [1.47, 4.24, 7.33], [1.47, 2.55, 8.78], [2.94, 3.39, 10.18], [1.47, 4.24, 10.65], [2.94, 3.39, 11.94], [1.47, 4.24, 12.42], [1.47, 2.54, 13.82], [2.94, 3.39, 15.22], [1.47, 4.24, 15.7], [2.94, 3.39, 17.0], [1.47, 4.24, 17.48], [1.47, 2.54, 18.87], [2.94, 3.39, 20.27], [1.47, 4.24, 20.75], [2.94, 3.41, 22.05], [1.48, 4.25, 22.54], [1.52, 2.58, 24.0], [3.02, 3.43, 25.38], [1.16, 4.22, 26.0], [1.47, 5.94, 6.98], [0.0, 6.78, 7.33], [0.01, 5.09, 8.78], [1.47, 5.94, 10.18], [0.0, 6.78, 10.65], [1.47, 5.94, 11.94], [0.0, 6.78, 12.42], [0.0, 5.09, 13.82], [1.47, 5.94, 15.22], [0.0, 6.78, 15.7], [1.47, 5.94, 17.0], [0.0, 6.78, 17.48], [0.0, 5.09, 18.87], [1.47, 5.94, 20.27], [0.0, 6.78, 20.75], [1.47, 5.95, 22.04], [0.01, 6.78, 22.51], [0.01, 5.08, 23.85], [1.39, 5.98, 25.54], [5.8, 6.81, 25.63], [0.0, 3.39, 6.98], [4.41, 4.24, 7.33], [4.41, 2.55, 8.78], [0.0, 3.39, 10.18], [4.41, 4.24, 10.65], [5.87, 3.39, 11.94], [4.41, 4.24, 12.42], [4.41, 2.54, 13.82], [5.87, 3.39, 15.22], [4.41, 4.24, 15.7], [5.87, 3.39, 17.0], [4.41, 4.24, 17.48], [4.41, 2.54, 18.87], [5.87, 3.39, 20.27], [4.41, 4.24, 20.75], [0.0, 3.38, 22.05], [4.4, 4.24, 22.5], [4.39, 2.51, 23.87], [5.83, 3.36, 25.21], [4.49, 4.26, 25.53], [4.41, 5.94, 6.98], [2.94, 6.78, 7.33], [2.94, 5.09, 8.78], [4.41, 5.94, 10.18], [2.94, 6.78, 10.65], [4.41, 5.94, 11.94], [2.94, 6.78, 12.42], [2.94, 5.09, 13.82], [4.41, 5.94, 15.22], [2.94, 6.78, 15.7], [4.41, 5.94, 17.0], [2.94, 6.78, 17.48], [2.94, 5.09, 18.87], [4.41, 5.94, 20.27], [2.94, 6.78, 20.75], [4.4, 5.92, 22.04], [2.93, 6.79, 22.55], [2.9, 5.11, 23.98], [4.44, 5.91, 25.25], [3.11, 6.7, 26.01], [2.94, 8.48, 6.98], [1.47, 9.33, 7.33], [1.47, 7.63, 8.78], [2.94, 8.48, 10.18], [1.47, 9.33, 10.65], [2.94, 8.48, 11.94], [1.47, 9.33, 12.42], [1.47, 7.63, 13.82], [2.94, 8.48, 15.22], [1.47, 9.33, 15.7], [2.94, 8.48, 17.0], [1.47, 9.33, 17.48], [1.47, 7.63, 18.87], [2.94, 8.48, 20.27], [1.47, 9.33, 20.75], [2.94, 8.49, 22.05], [1.48, 9.33, 22.54], [1.5, 7.66, 24.0], [3.02, 8.51, 25.51], [1.28, 9.3, 25.95], [0.0, 8.48, 6.98], [4.41, 9.33, 7.33], [4.41, 7.63, 8.78], [0.0, 8.48, 10.18], [4.41, 9.33, 10.65], [0.0, 8.48, 11.94], [4.41, 9.33, 12.42], [4.41, 7.63, 13.82], [0.0, 8.48, 15.22], [4.41, 9.33, 15.7], [0.0, 8.48, 17.0], [4.41, 9.33, 17.48], [4.41, 7.63, 18.87], [0.0, 8.48, 20.27], [4.41, 9.33, 20.75], [0.0, 8.46, 22.05], [4.4, 9.32, 22.51], [4.39, 7.61, 23.89], [5.84, 8.45, 25.23], [4.49, 9.34, 25.62], [0.13, 8.61, 48.89], [4.37, 5.99, 48.57], [5.83, 3.45, 48.59], [4.31, 0.87, 48.49], [0.25, 6.57, 48.8], [4.19, 4.21, 49.04], [0.13, 1.62, 48.68], [4.03, 9.27, 48.87], [3.09, 3.59, 47.35], [1.22, 1.02, 47.2], [3.15, 8.62, 47.27], [1.2, 6.07, 47.21], [3.12, 1.5, 47.14], [1.35, 9.29, 47.31], [3.14, 6.65, 47.21], [1.06, 4.14, 47.19], [0.22, 8.67, 45.61], [4.16, 6.1, 45.54], [0.16, 3.52, 45.55], [4.12, 0.95, 45.52], [0.22, 6.56, 45.56], [4.23, 4.19, 45.63], [0.18, 1.55, 45.55], [4.02, 9.19, 45.59], [3.14, 3.57, 43.94], [1.21, 1.03, 43.94], [3.12, 8.61, 43.94], [1.17, 6.03, 43.94], [3.15, 1.46, 43.94], [1.33, 9.3, 43.94], [3.11, 6.64, 43.94], [1.08, 4.1, 43.94], [0.2, 8.66, 42.31], [4.14, 6.12, 42.31], [0.18, 3.52, 42.31], [4.11, 0.94, 42.31], [0.21, 6.55, 42.31], [4.27, 4.21, 42.31], [0.18, 1.56, 42.31], [4.02, 9.18, 42.31], [3.14, 3.57, 40.67], [1.21, 1.03, 40.67], [3.12, 8.61, 40.67], [1.17, 6.03, 40.67], [3.15, 1.46, 40.67], [1.33, 9.3, 40.67], [3.11, 6.64, 40.67], [1.08, 4.1, 40.67], [0.2, 8.66, 39.03], [4.14, 6.12, 39.03], [0.18, 3.52, 39.03], [4.11, 0.94, 39.03], [0.21, 6.55, 39.03], [4.27, 4.21, 39.03], [0.18, 1.56, 39.03], [4.02, 9.18, 39.03], [3.14, 3.57, 37.39], [1.21, 1.03, 37.39], [3.12, 8.61, 37.39], [1.17, 6.03, 37.39], [3.15, 1.46, 37.39], [1.33, 9.3, 37.39], [3.11, 6.64, 37.39], [1.08, 4.1, 37.39], [0.2, 8.66, 35.76], [4.14, 6.12, 35.76], [0.18, 3.52, 35.76], [4.11, 0.94, 35.76], [0.21, 6.55, 35.76], [4.27, 4.21, 35.76], [0.18, 1.56, 35.76], [4.02, 9.18, 35.76], [3.14, 3.57, 34.12], [1.21, 1.03, 34.12], [3.12, 8.61, 34.12], [1.17, 6.03, 34.12], [3.15, 1.46, 34.12], [1.33, 9.3, 34.12], [3.11, 6.64, 34.12], [1.08, 4.1, 34.12], [0.2, 8.66, 32.48], [4.14, 6.12, 32.48], [0.18, 3.52, 32.48], [4.11, 0.94, 32.48], [0.21, 6.55, 32.48], [4.27, 4.21, 32.48], [0.18, 1.56, 32.48], [4.02, 9.18, 32.48], [3.15, 3.58, 30.83], [1.22, 1.02, 30.87], [3.1, 8.61, 30.85], [1.18, 6.03, 30.87], [3.15, 1.47, 30.87], [1.31, 9.29, 30.82], [3.12, 6.64, 30.87], [1.09, 4.1, 30.87], [0.15, 8.66, 29.18], [4.16, 6.12, 29.24], [0.22, 3.52, 29.21], [4.12, 0.97, 29.22], [0.19, 6.57, 29.25], [4.31, 4.22, 29.19], [0.17, 1.56, 29.22], [4.0, 9.22, 29.21], [3.18, 3.6, 27.58], [1.34, 0.97, 27.75], [3.0, 8.58, 27.69], [1.31, 6.01, 27.77], [3.14, 1.51, 27.7], [1.28, 9.29, 27.59], [3.09, 6.68, 27.75], [1.16, 4.15, 27.69]], "largest_force_eV_per_A": 0.068}, "run_times": ["structure search with the learned potential PET-MAD and D3 (272 atoms): 885 s on 16 vCPUs (AMD EPYC).", "r²SCAN+rVV10 potentials and edges of a bulk crystal in our DFT code, 2 runs (5 to 8 atoms): 4 to 13 s each on 16 vCPUs (AMD EPYC).", "HSE06 band edges of a bulk crystal in our DFT code, 2 runs (5 to 8 atoms): 5 to 9 s each on 16 vCPUs (AMD EPYC, Intel Xeon).", "r²SCAN+rVV10 relaxation of a slab in our DFT code, 3 runs (112 to 272 atoms): 95 to 1,626 s each on 16 vCPUs (AMD EPYC, Intel Xeon).", "r²SCAN+rVV10 single point of a slab in our DFT code, 3 runs (112 to 272 atoms): 40 to 183 s each on 16 vCPUs (AMD EPYC)."]}